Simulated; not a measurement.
{"formula": "Ti3Rh", "space_group": "Immm", "property": "magnetic ordering temperature, exchange couplings and magnons", "method": {"name": "r²SCAN linear response, with a classical Monte Carlo", "program": "The DFT code and UppASD 6.0.2"}, "notes": ["The spins are turned slightly, with all the electrons free to relax, and the energy is mapped on E = −Σ J e·e over pairs of unit vectors, so a positive J favours parallel spins.", "The model leaves out anisotropy, which can hold a collinear order against a small gain.", "The Curie–Weiss temperature is much rougher than an ordering temperature, and can have the wrong sign where couplings compete.", "A coupling's neighbours are the number of such pairs that an atom of its first site has, on average.", "An element's sites are numbered as they come in the structure."], "caution": "Some of these results are doubtful; see the notes after them.", "values": {"neel_temperature_K": null, "mean_field_temperature_K": null, "curie_weiss_temperature_K": 8.8, "model_keeps_the_order": false, "magnon_bandwidth_meV": null, "mean_spins_with_what_they_induce_μB": {"Ti2": 0.27}, "chief_couplings": [{"pair": "Ti2–Ti2", "distance_Å": 2.71, "neighbours": 2, "spins": "opposed", "J_meV": 3.32}, {"pair": "Ti2–Ti2", "distance_Å": 2.71, "neighbours": 2, "spins": "parallel", "J_meV": 1.88}, {"pair": "Ti2–Ti2", "distance_Å": 3.09, "neighbours": 2, "spins": "opposed", "J_meV": -4.69}, {"pair": "Ti2–Ti2", "distance_Å": 4.43, "neighbours": 2, "spins": "opposed", "J_meV": 0.34}, {"pair": "Ti2–Ti2", "distance_Å": 5.15, "neighbours": 2, "spins": "parallel", "J_meV": -0.65}, {"pair": "Ti2–Ti2", "distance_Å": 5.15, "neighbours": 2, "spins": "opposed", "J_meV": -0.47}, {"pair": "Ti2–Ti2", "distance_Å": 5.4, "neighbours": 4, "spins": "parallel", "J_meV": 1.07}, {"pair": "Ti2–Ti2", "distance_Å": 6.19, "neighbours": 2, "spins": "parallel", "J_meV": 0.52}, {"pair": "Ti2–Ti2", "distance_Å": 6.19, "neighbours": 2, "spins": "opposed", "J_meV": -0.01}, {"pair": "Ti2–Ti2", "distance_Å": 6.52, "neighbours": 2, "spins": "opposed", "J_meV": -0.56}]}, "structure": {"cell": {"a": 3.092, "b": 4.432, "c": 9.111}, "sites": [["Ti", "2a", 0, 0, 0], ["Ti", "4j", 0.5, 0, 0.2624], ["Rh", "2c", 0.5, 0.5, 0]], "relaxed_in": "r²SCAN", "starting_structure": "a guess, made by putting other elements into another crystal's structure, and relaxing or resizing it with learned potentials"}, "ground_state": {"method": "r²SCAN", "program": "dft", "energy_above_hull_meV_per_atom": 24, "magnetic_order": "antiferromagnetic", "kind_of_order_is_decided_in_this_method": false}, "notes_on_the_results": {"notes": ["No d or f shell in it has a moment of over 0.25 μB, so the model takes the atoms with the largest moments for its spins. Such moments needn't act as rigid spins, so its temperatures may be far off.", "In this calculation it is a metal.", "All of one atom's couplings add up to: Ti2 +11.9 meV. In such a sum each counts as positive where it favours this order. The model fades them out between 12 and 24 Å, and each sum is of the faded ones, though the chief couplings are given whole. Pairs that the crystal's symmetry relates have different couplings in this order, which no Heisenberg model on a rigid lattice would give. The couplings are therefore averaged, and then add up to: Ti2 +15.2 meV. In the model, parallel spins lie 6.5 meV per spin above this order, with the structure held.", "Cooled in UppASD, the model ends in another collinear order, 0.21 meV per spin below this order. That gain is 2.7% of the cooled state's energy. In that state the Ti2–Ti2 pairs at 2.71 Å that are opposed in this order have a mean cosine of 0.00, and the Ti2–Ti2 pairs at 2.71 Å that are parallel in this order have a mean cosine of 0.00. That is for the averaged couplings. With those that were calculated, a small turn lowers this order's energy markedly, so a canted state or another order may lie lower.", "In a classical Monte Carlo (UppASD) the cooled state orders at 34 K, against 60 K in mean field. Since that state isn't the collinear order that was calculated, neither of its temperatures is given as a value. Couplings from small turns may not hold so far from the calculated order, so they suggest only that turning some spins would lower it. Moments this small change their size as they turn, which the model leaves out, so the temperatures may be wrong by a factor of two or more.", "The response is on a k-mesh of 800 points, with a smearing of 0.1 eV.", "A metal's distant couplings converge slowly. In our test on 142 metals of up to 16 atoms, by the force theorem, a k-mesh 1.5 times as fine, with the couplings faded out by 36 Å, changed the mean-field temperature by a median 1%. It changed those stiffnesses and magnon speeds that we would give as values by a median 3%, and one in ten by over 14%, and it reversed the order's stability against small turns in 9 of the metals.", "The remaining notes are on the crystal's structure and ground state.", "The magnetic order is undecided, since the lowest states are too close to rank with confidence. Only some starts reach its moments, and DFT often gives such a metal moments that the real one lacks, so this one's may not be real.", "In its magnetic order, a distortion strains the crystal by up to 0.2%, which is averaged out in the structure that is given."]}, "run_times": {"this_property": ["r²SCAN single point (8 atoms, 5×5×5 k-mesh, spin-polarised, light settings): 14 s on 4 vCPUs (Intel Xeon).", "r²SCAN single point with exchange couplings (8 atoms, 800 k-points, spin-polarised): 14 min on 16 vCPUs (Intel Xeon).", "UppASD, classical Heisenberg Monte Carlo temperature scan with the model's ground state (4 spins and 3,700 couplings per cell, supercells of some thousands of spins): 5.4 min on 4 vCPUs (AMD EPYC).", "Together these used 4.1 vCPU-hours."]}}